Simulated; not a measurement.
{"series": "Ordered monolayers: R–COOH → RCOO* + ½ H₂; bare Ta(110); 5.21 molecules per nm²", "what_changes": "the tail", "about": "These values are gathered from the members' own records, and the series may have further members that aren't given here. A pair of members is compared in the methods that have both. The methods disagree on it if two put it in opposite orders, each by more than any stated margin, and it's otherwise too close to tell if one is within that margin. Signs are counted likewise. A percentage is null where the mean size is within the margin. Agreement between methods doesn't show that they're right.", "quantities": [{"quantity": "the energy of the equation, per molecule, in eV", "methods_and_checks": ["Plane-wave PAW DFT in VASP 6.6.1, at 0 K with no vibrations. rev-vdW-DF2 relaxed the structures, and r²SCAN+rVV10, optB88-vdW and BEEF-vdW are single points on those. These calculations missed our marks against measured monolayers, as their changes of work function are off by 69 to 87%, mostly too negative, and their energies are unchecked. A second, harder search of 55 random layers found a packing over 0.1 eV lower for 3 of them, by up to 0.3 eV (16%). It moved their changes of work function, which depend strongly on the packing, by about 0.14 eV (12%) on average, and by up to 1.6 eV."], "members": [{"member": "R = ethyl", "note": "A carboxylate has bent over, and binds through its carbon too, with two single C–O bonds. Its dipole is unlike the upright form's.", "rev-vdW-DF2": -3.29, "r²SCAN+rVV10": -3.64, "optB88-vdW": -3.36, "BEEF-vdW": -2.73}, {"member": "R = butyl", "note": "A carboxylate has bent over, and binds through its carbon too, with two single C–O bonds. Its dipole is unlike the upright form's.", "rev-vdW-DF2": -3.44, "r²SCAN+rVV10": -3.79, "optB88-vdW": -3.58, "BEEF-vdW": -2.86}, {"member": "R = phenyl", "note": "A carboxylate has bent over, and binds through its carbon too, with two single C–O bonds. Its dipole is unlike the upright form's.", "rev-vdW-DF2": -3.15, "r²SCAN+rVV10": -3.55, "optB88-vdW": -3.31, "BEEF-vdW": -2.34}, {"member": "R = benzyl", "note": "A carboxylate has bent over, and binds through its carbon too, with two single C–O bonds. Its dipole is unlike the upright form's.", "rev-vdW-DF2": -3.22, "r²SCAN+rVV10": -3.62, "optB88-vdW": -3.38, "BEEF-vdW": -2.38}, {"member": "R = octyl", "note": "A carboxylate has bent over, and binds through its carbon too, with two single C–O bonds. Its dipole is unlike the upright form's.", "rev-vdW-DF2": -3.71, "r²SCAN+rVV10": -4.08, "optB88-vdW": -4.01, "BEEF-vdW": -3.01}, {"member": "R = 11-aminoundecyl", "note": "A carboxylate has bent over, and binds through its carbon too, with two single C–O bonds. Its dipole is unlike the upright form's.", "rev-vdW-DF2": -4.1, "r²SCAN+rVV10": -4.44, "optB88-vdW": -4.49, "BEEF-vdW": -3.46}, {"member": "R = 11-hydroxyundecyl", "note": "A carboxylate has bent over, and binds through its carbon too, with two single C–O bonds. Its dipole is unlike the upright form's.", "rev-vdW-DF2": -4.11, "r²SCAN+rVV10": -4.46, "optB88-vdW": -4.49, "BEEF-vdW": -3.47}, {"member": "R = undec-10-enyl", "note": "A carboxylate has bent over, and binds through its carbon too, with two single C–O bonds. Its dipole is unlike the upright form's.", "rev-vdW-DF2": -3.92, "r²SCAN+rVV10": -4.32, "optB88-vdW": -4.3, "BEEF-vdW": -3.11}, {"member": "R = undecyl", "note": "A carboxylate has bent over, and binds through its carbon too, with two single C–O bonds. Its dipole is unlike the upright form's.", "rev-vdW-DF2": -3.99, "r²SCAN+rVV10": -4.35, "optB88-vdW": -4.38, "BEEF-vdW": -3.22}, {"member": "R = biphenyl-4-yl", "note": "A carboxylate has bent over, and binds through its carbon too, with two single C–O bonds. Its dipole is unlike the upright form's.", "rev-vdW-DF2": -3.38, "r²SCAN+rVV10": -3.81, "optB88-vdW": -3.67, "BEEF-vdW": -2.38}, {"member": "R = dodecyl", "note": "A carboxylate has bent over, and binds through its carbon too, with two single C–O bonds. Its dipole is unlike the upright form's.", "rev-vdW-DF2": -4.06, "r²SCAN+rVV10": -4.4, "optB88-vdW": -4.46, "BEEF-vdW": -3.45}, {"member": "R = octadecyl", "note": "A carboxylate has bent over, and binds through its carbon too, with two single C–O bonds. Its dipole is unlike the upright form's.", "rev-vdW-DF2": -4.59, "r²SCAN+rVV10": -4.97, "optB88-vdW": -5.23, "BEEF-vdW": -3.62}], "agreement": {"margin": 0.1, "all methods": {"on_each_member's_sign": {"agree": 12, "disagree": 0}, "on_each_pair's_order": {"agree": 51, "disagree": 1, "too_close_to_tell": 14}}, "r²SCAN+rVV10 against rev-vdW-DF2": {"on_each_member's_sign": {"agree": 12, "disagree": 0}, "on_each_pair's_order": {"agree": 54, "disagree": 0, "too_close_to_tell": 12}, "mean_difference": -0.373, "mean_absolute_difference_as_percent_of_the_mean_size": 9.9, "mean_absolute_difference_in_changes_between_members_as_percent_of_their_mean_size": 6.4}, "optB88-vdW against rev-vdW-DF2": {"on_each_member's_sign": {"agree": 12, "disagree": 0}, "on_each_pair's_order": {"agree": 56, "disagree": 0, "too_close_to_tell": 10}, "mean_difference": -0.308, "mean_absolute_difference_as_percent_of_the_mean_size": 8.2, "mean_absolute_difference_in_changes_between_members_as_percent_of_their_mean_size": 33.7}, "BEEF-vdW against rev-vdW-DF2": {"on_each_member's_sign": {"agree": 12, "disagree": 0}, "on_each_pair's_order": {"agree": 54, "disagree": 0, "too_close_to_tell": 12}, "mean_difference": 0.744, "mean_absolute_difference_as_percent_of_the_mean_size": 19.9, "mean_absolute_difference_in_changes_between_members_as_percent_of_their_mean_size": 32.7}}}, {"quantity": "the change of work function, in eV", "methods_and_checks": ["Plane-wave PAW DFT in VASP 6.6.1, at 0 K with no vibrations. rev-vdW-DF2 relaxed the structures, and r²SCAN+rVV10, optB88-vdW and BEEF-vdW are single points on those. These calculations missed our marks against measured monolayers, as their changes of work function are off by 69 to 87%, mostly too negative, and their energies are unchecked. A second, harder search of 55 random layers found a packing over 0.1 eV lower for 3 of them, by up to 0.3 eV (16%). It moved their changes of work function, which depend strongly on the packing, by about 0.14 eV (12%) on average, and by up to 1.6 eV."], "members": [{"member": "R = ethyl", "note": "A carboxylate has bent over, and binds through its carbon too, with two single C–O bonds. Its dipole is unlike the upright form's.", "rev-vdW-DF2": -1.3, "r²SCAN+rVV10": -1.44, "optB88-vdW": -1.21, "BEEF-vdW": -1.17}, {"member": "R = butyl", "note": "A carboxylate has bent over, and binds through its carbon too, with two single C–O bonds. Its dipole is unlike the upright form's.", "rev-vdW-DF2": -1.32, "r²SCAN+rVV10": -1.46, "optB88-vdW": -1.24, "BEEF-vdW": -1.2}, {"member": "R = phenyl", "note": "A carboxylate has bent over, and binds through its carbon too, with two single C–O bonds. Its dipole is unlike the upright form's.", "rev-vdW-DF2": -1.28, "r²SCAN+rVV10": -1.42, "optB88-vdW": -1.21, "BEEF-vdW": -1.18}, {"member": "R = benzyl", "note": "A carboxylate has bent over, and binds through its carbon too, with two single C–O bonds. Its dipole is unlike the upright form's.", "rev-vdW-DF2": -1.13, "r²SCAN+rVV10": -1.26, "optB88-vdW": -1.04, "BEEF-vdW": -1.02}, {"member": "R = octyl", "note": "A carboxylate has bent over, and binds through its carbon too, with two single C–O bonds. Its dipole is unlike the upright form's.", "rev-vdW-DF2": -1.31, "r²SCAN+rVV10": -1.45, "optB88-vdW": -1.23, "BEEF-vdW": -1.19}, {"member": "R = 11-aminoundecyl", "note": "A carboxylate has bent over, and binds through its carbon too, with two single C–O bonds. Its dipole is unlike the upright form's.", "rev-vdW-DF2": -1.56, "r²SCAN+rVV10": -1.72, "optB88-vdW": -1.47, "BEEF-vdW": -1.43}, {"member": "R = 11-hydroxyundecyl", "note": "A carboxylate has bent over, and binds through its carbon too, with two single C–O bonds. Its dipole is unlike the upright form's.", "rev-vdW-DF2": -0.77, "r²SCAN+rVV10": -0.92, "optB88-vdW": -0.67, "BEEF-vdW": -0.63}, {"member": "R = undec-10-enyl", "note": "A carboxylate has bent over, and binds through its carbon too, with two single C–O bonds. Its dipole is unlike the upright form's.", "rev-vdW-DF2": -0.99, "r²SCAN+rVV10": -1.12, "optB88-vdW": -0.91, "BEEF-vdW": -0.87}, {"member": "R = undecyl", "note": "A carboxylate has bent over, and binds through its carbon too, with two single C–O bonds. Its dipole is unlike the upright form's.", "rev-vdW-DF2": -1.29, "r²SCAN+rVV10": -1.43, "optB88-vdW": -1.21, "BEEF-vdW": -1.17}, {"member": "R = biphenyl-4-yl", "note": "A carboxylate has bent over, and binds through its carbon too, with two single C–O bonds. Its dipole is unlike the upright form's.", "rev-vdW-DF2": -1.54, "r²SCAN+rVV10": -1.67, "optB88-vdW": -1.47, "BEEF-vdW": -1.43}, {"member": "R = dodecyl", "note": "A carboxylate has bent over, and binds through its carbon too, with two single C–O bonds. Its dipole is unlike the upright form's.", "rev-vdW-DF2": -1.31, "r²SCAN+rVV10": -1.46, "optB88-vdW": -1.23, "BEEF-vdW": -1.19}, {"member": "R = octadecyl", "note": "A carboxylate has bent over, and binds through its carbon too, with two single C–O bonds. Its dipole is unlike the upright form's.", "rev-vdW-DF2": -1.37, "r²SCAN+rVV10": -1.54, "optB88-vdW": -1.29, "BEEF-vdW": -1.27}], "agreement": {"margin": 0.3, "all methods": {"on_each_member's_sign": {"agree": 12, "disagree": 0}, "on_each_pair's_order": {"agree": 18, "disagree": 0, "too_close_to_tell": 48}}, "r²SCAN+rVV10 against rev-vdW-DF2": {"on_each_member's_sign": {"agree": 12, "disagree": 0}, "on_each_pair's_order": {"agree": 19, "disagree": 0, "too_close_to_tell": 47}, "mean_difference": -0.143, "mean_absolute_difference_as_percent_of_the_mean_size": 11.3, "mean_absolute_difference_in_changes_between_members_as_percent_of_their_mean_size": null}, "optB88-vdW against rev-vdW-DF2": {"on_each_member's_sign": {"agree": 12, "disagree": 0}, "on_each_pair's_order": {"agree": 18, "disagree": 0, "too_close_to_tell": 48}, "mean_difference": 0.0825, "mean_absolute_difference_as_percent_of_the_mean_size": 6.5, "mean_absolute_difference_in_changes_between_members_as_percent_of_their_mean_size": null}, "BEEF-vdW against rev-vdW-DF2": {"on_each_member's_sign": {"agree": 12, "disagree": 0}, "on_each_pair's_order": {"agree": 18, "disagree": 0, "too_close_to_tell": 48}, "mean_difference": 0.118, "mean_absolute_difference_as_percent_of_the_mean_size": 9.4, "mean_absolute_difference_in_changes_between_members_as_percent_of_their_mean_size": null}}}]}